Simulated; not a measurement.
{"formula": "Na8SnP4", "space_group": "Fd-3m", "property": "orbital make-up of the electronic states", "method": {"name": "r²SCAN, with Löwdin's projections of the states", "program": "our DFT code", "known_error": "In our tests on 61 crystals, our DFT code and VASP agreed within 0.05 eV on a centre and 1 point on a share nine times in ten, but another choice of orbitals often changes a share by 10 to 60% of itself, and typically moves a centre by 0.1 eV, or by 0.3 for an early metal's d and 0.7 for a metal's p."}, "notes": ["Our DFT code projects the states on free atoms' orbitals, made orthogonal by Löwdin's method, and our own script averages over energy, so counts and shares are approximate.", "A shell's centre is the mean energy of the middle 80% of its filled states, over all its element's atoms, and its marks are the means around their 10% and 90% points. Its count includes its share of the bonds, so a formally empty shell has one too.", "Energies are from the valence-band top, and states are counted down to −17 eV. A shell may have gaps between its marks, so its centre is a mean and needn't be a level. Weight in a distant band can pull a mark far out, and the centre too.", "The shares of the highest filled and the lowest empty state are means over any states that are degenerate with them. Those within 0.3 eV can differ, since a flatter band nearby can outweigh that state.", "These states are calculated without spin–orbit coupling, which would split Sn 5p."], "caution": "Some of these results are doubtful; see the notes after them.", "values": {"filled_shells": {"Sn 5s": {"electrons_per_atom": 1.2, "centre_eV": -7.8, "lower_mark_eV": -10.5, "upper_mark_eV": -5.3}, "Sn 5p": {"electrons_per_atom": 2.5, "centre_eV": null, "lower_mark_eV": null, "upper_mark_eV": -2.0}, "P 3p": {"electrons_per_atom": 4.5, "centre_eV": -1.07, "lower_mark_eV": -3.0, "upper_mark_eV": -0.1}}, "shares_within_0.3_eV_of_the_valence_band_top_percent": {"P 3p": 96, "the rest": 4}, "shares_within_0.3_eV_of_the_conduction_band_bottom_percent": {"P 3p": 23, "Sn 5s": 15, "the rest": 62}, "shares_of_the_highest_filled_state_percent": {"P 3p": 97, "the rest": 3}, "shares_of_the_lowest_empty_state_percent": {"P 3p": 14, "Sn 5s": 14, "the rest": 72}}, "structure": {"origin_choice": 2, "cell": {"a": 13.6}, "sites": [["Na", "16c", 0, 0, 0], ["Na", "48f", 0.4005, 0.125, 0.125], ["Sn", "8a", 0.125, 0.125, 0.125], ["P", "32e", 0.2334, 0.2334, 0.2334]], "relaxed_in": "r²SCAN", "starting_structure": "a guess, made by putting other elements into another crystal's structure, and relaxing or resizing it with learned potentials"}, "ground_state": {"method": "r²SCAN", "program": "our DFT code", "energy_above_hull_meV_per_atom": 0, "magnetic_order": "none"}, "notes_on_the_results": {"notes": ["Part of Sn 5p lies far down, among the s bands, which pull its lower mark down to −8.8 eV, and can pull its centre too, which comes out at −4.26 eV, so neither is given as a value.", "The rest of the states lies in shells that aren't named, such as most elements' outer s, or in no orbital, as between the atoms. At the conduction-band bottom it is so large that the named shells are a poor description. Most metals' empty p shells aren't projected on, so their neighbours' counts and shares take in part of that weight.", "The remaining notes are on the crystal's structure and ground state.", "At its size, the gap in r²SCAN is typically 20 to 40% too narrow, by our tests, and can be under half the real one."]}, "run_times": {"this_property": ["Our DFT code, r²SCAN single point with density of states (26 atoms, 4×4×4 k-mesh, 7×7×7 k-mesh for the density of states): 19 s on 16 vCPUs (Intel Xeon)."]}}